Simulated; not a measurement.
{"title": "Diffusion of V through Ti₃SiC₂, as an interstitial", "series": ["Guests in Ti₃SiC₂, between the sites", "V in conducting carbides, between the sites"], "method": "Plane-wave PAW DFT in our DFT code, in a neutral periodic cell of the ideal crystal, of fixed size, at 0 K, with no zero-point energy or spin–orbit coupling. The learned potential PET-OMat-S 1.0 proposed starting structures, and gives none of the values. r²SCAN relaxed them with quicker settings: a 2×2×2 k-mesh, a smearing of 0.2 eV, coarser grids, larger cores for a host's late metals, and plane waves that fade out around 390 eV. r²SCAN's energies are single points at those structures, on a 6×6×4 mesh (interpolated from a coarser one) with that cutoff at 390 eV and a search for lower electronic and magnetic states, and are extrapolated from a smearing of 0.1 eV to none. PBEsol, RPBE and optB86b-vdW gave single points on the coarse mesh, with spin only where r²SCAN has moments and with those structures stretched to each one's own lattice, and take r²SCAN's correction for the mesh.", "search": "The potential found 18 forms and tried 85 paths between them. r²SCAN then made 14 relaxations, screened the saddles that could matter by single points, and made 13 climbing-image elastic bands, from bent starts. No saddle's vibrations were calculated. The search lets the guest push out a host atom that stays near, but adds no other defect to the ideal crystal. This is diffusion through the perfect lattice, while in a real film grain boundaries are often much faster.", "definitions": "The migration barrier is the highest saddle of the lowest path found on which the guest can travel without end, over the defect's lowest form. The highest saddle over the guest's own element is the solution energy plus the barrier. The guest comes from body-centred cubic V. The host's formation energy takes its carbon from diamond. A relaxation volume is by how much the defect would swell the crystal at a fixed shape (which the bulk modulus also assumes), and directions are on the conventional cell's three axes.", "known_errors": "Interstitials' barriers in compounds haven't been checked against measurements. In tests, a final mesh 1.6 times as dense moved 9 barriers by 0.01 eV on average (0.4% of their size, and 0.03 eV at most), and 21 vacancies' formation energies by 0.03 eV on average (1.4% of their size, and 0.13 eV at most). Cells of twice the size moved 14 barriers by 0.09 eV on average (3.0% of their size, and 0.39 eV at most), and 12 vacancies' formation energies by 0.07 eV on average (2.3% of their size, and 0.29 eV at most). VASP in our DFT code's place moved 7 barriers by 0.01 eV on average (0.3% of their size, and 0.02 eV at most), and 4 vacancies' formation energies by 0.01 eV on average (0.3% of their size, and 0.02 eV at most). The search can miss a lower path or form. Of 53 routes that a test searched again, twice as hard and with other potentials, 4 ended with a saddle or a resting form over 0.1 eV lower, and 2 with one that much higher, by up to 23% of the barrier. ", "host": {"name": "Ti₃SiC₂", "structure": "layered MAX phase", "space_group": "P6_3/mmc (194)", "r²SCAN lattice constants, Å": [3.067, 3.067, 17.681], "r²SCAN bulk modulus, GPa": 193, "supercell": "192 sites, at least 12.27 Å from their images", "formation energy, eV per atom": {"r²SCAN": -0.97, "PBEsol": -0.93, "RPBE": -0.86, "optB86b-vdW": -0.93}, "r²SCAN mean Bader charges, e": {"Ti": 1.62, "Si": -1.04, "C": -1.92}}, "values": {"migration barrier, eV": {"r²SCAN": 0.88, "PBEsol": 0.91, "RPBE": 0.88, "optB86b-vdW": 0.87}, "solution energy, eV": {"r²SCAN": 1.88, "PBEsol": 2.09, "RPBE": 1.96, "optB86b-vdW": 2.12}, "highest saddle over the guest's own element, eV": {"r²SCAN": 2.76, "PBEsol": 3.0, "RPBE": 2.84, "optB86b-vdW": 2.99}, "directions": "That barrier is for travel within the (0 0 1) plane or any equivalent. No way in all three dimensions was established.", "agreement": "r²SCAN, PBEsol, RPBE and optB86b-vdW put the migration barrier from 0.87 to 0.91 eV, a spread of 5% of r²SCAN's value."}, "rates": {"about": "Each is log₁₀ of a rate in s⁻¹, as ν exp(−E/kT) with that functional's energy. ν is 4.2 THz, the frequency in a sine-shaped well of the limiting hop's r²SCAN height, length and mass. That leaves out the entropy and the number of equivalent hops, which can add two or more decades, and an error of 0.1 eV is 0.75 decades at 400 °C.", "one interstitial's passages over the highest saddle": {"100 °C": {"r²SCAN": 0.7, "PBEsol": 0.4, "RPBE": 0.8, "optB86b-vdW": 0.8}, "400 °C": {"r²SCAN": 6.0, "PBEsol": 5.8, "RPBE": 6.1, "optB86b-vdW": 6.1}, "800 °C": {"r²SCAN": 8.5, "PBEsol": 8.4, "RPBE": 8.5, "optB86b-vdW": 8.5}}}, "the lowest form, in r²SCAN": {"form": "The guest lies off the sites, 0.95 Å from the nearest. Empty or shared site: Si (1.0 Å from the guest). An atom of Si (2.3 Å from the guest) lies off the sites, 2.31 Å from an atom of Si.", "guest's nearest atoms' distances, Å": {"Si": [2.31, 2.41, 2.54, 2.68], "Ti": [2.5, 2.5, 2.73, 2.74]}, "guest's Bader charge, e": 0.21, "guest's Bader volume, Å³": 13.4, "guest's moment, μB": 1.29, "relaxation volume, Å³": 12.5, "guest's moment in the other methods, μB": {"PBEsol": 0.0, "RPBE": 0.0, "optB86b-vdW": 0.0}, "atoms around the guest (x y z from it, Å)": "Si 1.61 -1.66 0.00; Si -1.47 1.92 0.00; Ti -1.30 -0.01 2.13; Ti -1.30 -0.01 -2.13; Si 1.82 1.77 0.00; Si -2.53 -0.88 0.00; Ti 1.80 -0.03 2.06; Ti 1.80 -0.03 -2.06; Ti 0.24 2.60 2.02; Ti 0.24 2.60 -2.02; C 0.27 0.85 3.19; C 0.27 0.85 -3.19; Ti 0.26 -2.68 2.01; Ti 0.26 -2.68 -2.02"}, "the highest saddle, in r²SCAN": {"on a hop in which": "the guest moves 1.54 Å, an atom of Si moves 1.51 Å and an atom of Si moves 1.5 Å", "guest's nearest atoms' distances, Å": {"Si": [2.34, 2.44, 2.44, 3.0], "Ti": [2.55, 2.55, 2.83, 2.83, 2.93, 2.93]}, "guest's Bader charge, e": 0.24, "guest's Bader volume, Å³": 13.8, "guest's moment, μB": 1.78, "relaxation volume, Å³": 14.2, "guest's moment in the other methods, μB": {"PBEsol": 0.0, "RPBE": 0.76, "optB86b-vdW": 0.0}, "atoms around the guest (x y z from it, Å)": "Si 2.29 -0.47 0.00; Si -2.08 -1.28 0.00; Si -1.20 2.12 0.00; Ti 1.18 0.77 2.13; Ti 1.18 0.77 -2.13; Ti -0.43 -1.89 2.05; Ti -0.43 -1.89 -2.06; Ti -1.96 0.74 2.05; Ti -1.96 0.74 -2.05; Si 2.31 1.92 0.00; C -0.40 -0.12 3.17; C -0.40 -0.12 -3.17"}, "path": {"about": "Energies here are r²SCAN's with the quicker settings, over form A, which is the lowest with the final ones. These hops can be repeated without end, and each round advances the guest by 2.66 Å along [2 1 0] on average.", "forms": {"A": {"energy, eV": 0.0, "form": "The guest lies off the sites, 0.95 Å from the nearest. Empty or shared site: Si (1.0 Å from the guest). An atom of Si (2.3 Å from the guest) lies off the sites, 2.31 Å from an atom of Si."}}, "hops": [{"from": "A", "to": "A", "in which": "the guest moves 1.34 Å", "top, eV": 0.3}, {"from": "A", "to": "A", "in which": "the guest moves 1.54 Å, an atom of Si moves 1.51 Å and an atom of Si moves 1.5 Å", "top, eV": 0.89}]}, "run_times": ["r²SCAN relaxation of the perfect supercell, in our DFT code (192 atoms): 189 s on 16 vCPUs (AMD EPYC).", "r²SCAN single points at the full cutoff, on the fine mesh with a search for lower electronic states, and on the coarse mesh, in our DFT code (192 atoms): 1,131 s on 32 vCPUs (AMD EPYC).", "single points in PBEsol, RPBE, optB86b-vdW, in our DFT code (192 atoms): 349 s on 8 vCPUs (AMD EPYC).", "relaxations of a reference crystal or molecule in each functional, in our DFT code, 10 runs (1 to 12 atoms): 4 to 38 s each on 8 vCPUs (AMD EPYC).", "a search for forms and paths with the learned potential PET-OMat-S 1.0, which only proposes structures, 2 runs (193 atoms): 3,066 to 6,221 s each on 8 vCPUs (AMD EPYC, Intel Xeon).", "a stretch of the search for the lowest path, which is many r²SCAN relaxations and elastic bands, in our DFT code, 2 runs (193 atoms): 2 to 3,073 s each on one H100.", "r²SCAN single points at the full cutoff, on the fine mesh with a search for lower electronic states, and on the coarse mesh, in our DFT code, 3 runs (193 atoms): 38 to 44 s each on one H100.", "single points in PBEsol, RPBE, optB86b-vdW, in our DFT code (193 atoms): 108 s on one H100."]}